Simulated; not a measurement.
{"series": "Adsorption of the hydrides of C, N, O and F on fluorinated rutile SnO₂(110), with 4.7 terminal F and 4.7 bridging F per nm², beyond DFT", "what_changes": "the element", "about": "These values are gathered from the members' own records, and the series may have further members that aren't given here. A pair of members is compared in the methods that have both. The methods disagree on it if two put it in opposite orders, each by more than any stated margin, and it's otherwise too close to tell if one is within that margin. Signs are counted likewise. A percentage is null where the mean size is within the margin. Agreement between methods doesn't show that they're right.", "quantities": [{"quantity": "adsorption energy, in eV", "methods_and_checks": ["Plane-wave PAW DFT, with one adsorbate in a periodic slab's cell. A learned potential proposed the poses, r²SCAN+rVV10 relaxed the best, and the other functionals took its lowest structure, which they relaxed again on metals and left as it was elsewhere, so another form may be lower in them. Each value is for the lowest structure found in which the adsorbate stays whole, counted from the clean slab and the free adsorbate, and is negative for binding. A member that reacted in every start, or in effect in its lowest structure, is missing. Reactions weren't searched for and no barrier was calculated, so a member with no remark on a lower product may be only metastable too. Members can also differ in their cell, as each one's coverage shows, and unlike surfaces in their slab's thickness and in how fully they're ended. The methods beyond DFT are single points on r²SCAN+rVV10's structures. The RPA takes the whole slab and PBEsol's orbitals, and rSE adds renormalised single excitations. A CCSD(T)-corrected value is RPA+rSE's on the slab, or failing that r²SCAN+rVV10's, plus CCSD(T)'s difference from it on a capped cluster."], "members": [{"member": "NH3", "note": "0.8 per nm²; N bonded to the surface's Sn at 2.26 Å, hydrogen-bonded; in r²SCAN+rVV10 its class is unchecked against measurements; in RPA+rSE its class is unchecked against measurements", "RPA+rSE": -1.19, "RPA": -1.1, "r²SCAN+rVV10": -1.24, "rev-vdW-DF2": -1.08, "RPBE-D3": -0.89, "HSE06-D3": -1.17, "ωB97M-V": -1.21}, {"member": "HF", "note": "0.8 per nm²; hydrogen-bonded; in r²SCAN+rVV10 its class is unchecked against measurements; in RPA+rSE its class is unchecked against measurements", "RPA+rSE": -0.43, "RPA": -0.31, "r²SCAN+rVV10": -0.48, "rev-vdW-DF2": -0.34, "RPBE-D3": -0.25, "HSE06-D3": -0.37, "ωB97M-V": -0.43}], "agreement": {"margin": 0.05, "all methods": {"on_each_member's_sign": {"agree": 2, "disagree": 0}, "on_each_pair's_order": {"agree": 1, "disagree": 0}}, "RPA against RPA+rSE": {"on_each_member's_sign": {"agree": 2, "disagree": 0}, "on_each_pair's_order": {"agree": 1, "disagree": 0}, "mean_difference": 0.105, "mean_absolute_difference_as_percent_of_the_mean_size": 13.0, "mean_absolute_difference_in_changes_between_members_as_percent_of_their_mean_size": 3.9}, "r²SCAN+rVV10 against RPA+rSE": {"on_each_member's_sign": {"agree": 2, "disagree": 0}, "on_each_pair's_order": {"agree": 1, "disagree": 0}, "mean_difference": -0.05, "mean_absolute_difference_as_percent_of_the_mean_size": 6.2, "mean_absolute_difference_in_changes_between_members_as_percent_of_their_mean_size": 0.0}, "rev-vdW-DF2 against RPA+rSE": {"on_each_member's_sign": {"agree": 2, "disagree": 0}, "on_each_pair's_order": {"agree": 1, "disagree": 0}, "mean_difference": 0.1, "mean_absolute_difference_as_percent_of_the_mean_size": 12.3, "mean_absolute_difference_in_changes_between_members_as_percent_of_their_mean_size": 2.6}, "RPBE-D3 against RPA+rSE": {"on_each_member's_sign": {"agree": 2, "disagree": 0}, "on_each_pair's_order": {"agree": 1, "disagree": 0}, "mean_difference": 0.24, "mean_absolute_difference_as_percent_of_the_mean_size": 29.6, "mean_absolute_difference_in_changes_between_members_as_percent_of_their_mean_size": 15.8}, "HSE06-D3 against RPA+rSE": {"on_each_member's_sign": {"agree": 2, "disagree": 0}, "on_each_pair's_order": {"agree": 1, "disagree": 0}, "mean_difference": 0.04, "mean_absolute_difference_as_percent_of_the_mean_size": 4.9, "mean_absolute_difference_in_changes_between_members_as_percent_of_their_mean_size": 5.3}, "ωB97M-V against RPA+rSE": {"on_each_member's_sign": {"agree": 2, "disagree": 0}, "on_each_pair's_order": {"agree": 1, "disagree": 0}, "mean_difference": -0.01, "mean_absolute_difference_as_percent_of_the_mean_size": 1.2, "mean_absolute_difference_in_changes_between_members_as_percent_of_their_mean_size": 2.6}}}]}